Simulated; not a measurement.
{"material": "I4/mmm WSi₂(001) on P6₃mc CdSe(11-20)", "family": "metals on semiconductors and insulators", "design": {"substrate": "CdSe", "film": "WSi2", "fit": 1}, "method": "One abrupt interface between two stoichiometric slabs in vacuum, at 0 K, with the film strained to the substrate. Indices are on the axes of each space group's standard setting. Each crystal was relaxed beforehand in r²SCAN+rVV10 in VASP. The learned potential PET-MAD ranked its faces and endings, and with D3 chose the arrangement, and but for magnetic metals and some other magnets set the film's thinning and inner displacements and each slab's far face, which DFT holds as they are. r²SCAN+rVV10 in our DFT code (PAW, 480 eV, dipole correction) relaxed up to 6 Å on each side of the interface, and the same atoms of each slab alone, for up to three pairs of endings. The values are those of the pair with the highest work of separation less the cost of its two cuts, which is the potential's less what the bare slabs gain in DFT. Band edges are those of the unstrained bulk crystals in HSE06, plus any spin–orbit shift from r²SCAN in VASP, lined up by the atoms' potentials in each slab's middle, and followed to the interface along any field there.", "check_against_measurements": {"summary": "The barriers were compared with published measurements on 249 pairs, whatever face was measured and with a pair's two barriers related by its measured gap, and were 0.45 eV off for electrons and 0.53 for holes (root mean square), with the largest misses on wide gaps. Their differences between two substrates under one metal beat predicting none, though for electrons only narrowly without the gaps of over 5 eV, but those between two metals on one substrate didn't: they were 0.44 eV off against 0.38, though 70% of those measured at 0.2 eV or more had the right sign. The works were compared with those of 62 pairs, mostly from liquid drops on ceramics or glass and then raised by 28% (the median by which the solid metals' calculated surface energies exceed their liquids' measured surface tensions), and were 0.76 J/m² too high on average, most of all on nitrides, SiC and diamond, and their differences were worse than predicting none (1.04 against 0.54 J/m²). The dipole is unchecked. Where two metals' barriers were calculated to differ by 0.65 eV or more, the measured difference was typically a third of that, so a ranking of metals is the calculation's, and may not hold in real contacts. The 25 electron barriers that were calculated at 0.6 eV or less, with 1.5 eV or more for holes, were 0.5 eV too low on average. About a fifth of the library was added after this comparison: most of its magnets, ordered alloys and semimetals, every crystal of over 24 atoms, and those with Pr, Nd or a noble gas. Eleven electron barriers with those metals, seven of them Cr's, were then 0.77 eV off, or 0.43 without Cr on BN, which was 2.2 eV too low. Three more were stopped unfinished.", "properties": {"electron barrier": {"bar": "missed, with an error in a change of substrate of 0.63 eV, against a bar of 0.40 and 1.31 for predicting no change", "least_change_taken_as_resolved": "0.65 eV"}, "hole barrier": {"bar": "missed, with an error in a change of substrate of 0.80 eV, against a bar of 0.40 and 1.71 for predicting no change", "least_change_taken_as_resolved": "0.8 eV"}}, "failed": {"a barrier's change between two metals on one substrate": "an error of 0.44 eV, against a bar of 0.40 and 0.38 for predicting no change", "work of separation": "an error in a change of 1.04 J/m², against a bar of 0.45 and 0.54 for predicting no change"}}, "known_limit": "Against measurements of liquid metals on crystals with a gap, this method's works of separation did worse than predicting no change. They are those of ideal, clean faces, and can be many times the measured ones, above all on diamond, SiC and nitrides.", "warnings": ["Nothing tests how far the two crystals would react in time, or whether this interface could be grown. Other faces, endings or oxygen contents can give very different values."], "caution": "Some of these results are doubtful; see the notes after them.", "substrate": {"formula": "CdSe", "space_group": "P6_3mc", "lattice_lengths_A": [4.328, 4.328, 7.049], "face": "(11-20)", "cells_in_the_ending": 1, "outer_planes_before_relaxing": "Cd₂Se₂, Cd₂Se₂ at 2.2 Å", "on_the_relaxed_bare_face": "each element's outermost atom lies at a depth of 0.0 Å for Se and 0.7 Å for Cd", "hse06_gap_eV": 1.46, "r2scan_rvv10_gap_without_spin_orbit_coupling_eV": 1.08, "spin_orbit_coupling_included": true, "bare_ionisation_energy_eV": 6.15, "bare_electron_affinity_eV": 4.69}, "film": {"formula": "WSi2", "space_group": "I4/mmm", "lattice_lengths_A": [3.204, 3.204, 7.795], "face": "(001)", "cells_in_the_ending": 1, "outer_planes_before_relaxing": "Si, W at 1.3 Å, Si at 2.6 Å", "on_the_relaxed_bare_face": "each element's outermost atom lies at a depth of 0.0 Å for Si and 1.2 Å for W", "note": "The lattice lengths are the unstrained crystal's, and the bare levels the strained film's.", "bare_work_function_eV": 4.6}, "fit": "5 cells of WSi₂(001) on 1 of CdSe(11-20), with [2-10] along [0001], in 52.8 Å² and 89 atoms; the film is strained by +4.7% and −1.6% in the plane and −0.3% along its normal", "values": {"electron_barrier_eV": 0.1, "hole_barrier_eV": 1.36, "work_of_separation_J_per_m2": 1.05, "shortest_distance_across_A": 2.38, "interface_dipole_eV": -0.19}, "standard_errors": {"electron_barrier_eV": 0.2, "hole_barrier_eV": 0.2, "interface_dipole_eV": 0.2}, "definitions": {"electron_barrier_eV": "The substrate's conduction edge less the Fermi level.", "hole_barrier_eV": "The Fermi level less the substrate's valence edge.", "work_of_separation_J_per_m2": "The energy to part the interface into two relaxed slabs, with the film still strained.", "shortest_distance_across_A": "The shortest distance between an atom of the substrate and one of the film.", "interface_dipole_eV": "How far joining raises the film's levels against the substrate's, from where a common vacuum level puts them.", "standard_errors": "Rough allowances for tied endings, a field in a slab, charge in r²SCAN's bands or a semimetal's gap on the k-mesh. They aren't statistical, and leave out the method's own error."}, "search": ["the learned potential PET-MAD, with D3's dispersion, relaxed 32 placings, and has a work of separation of 1.10 J/m² for this one", "CdSe ends, before relaxing and in one cell of its face, in Cd₂Se₂, Cd₂Se₂ at 2.2 Å", "WSi₂ ends, before relaxing and in one cell of its face, in Si, W at 1.3 Å, Si at 2.6 Å"], "other_endings": [], "bonding": "shortest distance across 2.38 Å (Si–Se, the film's atom first); contacts within 1.17 times their covalent radii and 0.7 Å of both atoms' shortest: Si–Se 3.8 per nm² at 2.38 Å, Si–Cd 5.7 per nm² at 2.51–2.76 Å, W–Cd 1.9 per nm² at 3.17 Å", "structure": {"cell_A": [[7.049, 0.0, 0.0], [0.0, 7.497, 0.0], [0.0, 0.0, 48.0]], "symbols": "Cd Cd Se Se Cd Cd Se Se Cd Cd Se Se Cd Cd Se Se Cd Cd Se Se Cd Cd Se Se Cd Cd Se Se Cd Cd Se Se Cd Cd Se Se Cd Cd Se Se Cd Cd Se Se Si W Si Si W Si Si W Si Si W Si Si W Si Si W Si Si W Si Si W Si Si W Si Si W Si Si W Si Si W Si Si W Si Si W Si Si W Si", "substrate_atoms": 44, "positions_from_the_learned_potential_A": [[6.67, 4.56, 7.66], [3.14, 2.93, 7.66], [4.26, 5.13, 6.97], [0.74, 2.36, 6.97], [7.03, 1.24, 9.21], [3.5, 6.25, 9.21], [4.35, 1.27, 9.3], [0.82, 6.22, 9.3], [7.02, 4.98, 11.48], [3.49, 2.51, 11.48], [4.36, 5.01, 11.42], [0.84, 2.48, 11.42], [7.05, 1.25, 13.6], [3.52, 6.25, 13.6], [4.39, 1.25, 13.6], [0.87, 6.25, 13.6], [7.05, 5.0, 15.77], [3.52, 2.5, 15.77], [4.39, 5.0, 15.77], [0.87, 2.5, 15.77], [7.05, 1.25, 17.93], [3.52, 6.25, 17.93], [4.39, 1.25, 17.93], [0.87, 6.25, 17.93], [7.05, 5.0, 20.1], [3.52, 2.5, 20.1], [4.39, 5.0, 20.1], [0.87, 2.5, 20.1], [7.05, 1.25, 22.26], [3.52, 6.25, 22.26], [4.39, 1.25, 22.26], [0.87, 6.25, 22.26], [6.99, 4.97, 24.34], [3.5, 2.41, 24.46], [4.36, 4.91, 24.4], [0.85, 2.51, 24.44], [6.97, 1.38, 26.66], [3.47, 6.12, 26.58], [4.38, 1.09, 26.62], [0.89, 6.46, 26.32], [6.99, 5.32, 28.4], [3.65, 1.93, 28.99], [4.43, 4.55, 28.46], [1.15, 2.91, 28.45], [5.52, 1.56, 41.03], [6.22, 3.81, 39.79], [5.52, 1.56, 38.53], [6.22, 3.81, 37.24], [5.52, 1.56, 35.96], [6.22, 3.81, 34.67], [5.51, 1.56, 33.38], [6.22, 3.81, 32.16], [5.6, 1.61, 30.87], [6.93, 6.06, 41.03], [0.58, 0.81, 39.79], [6.93, 6.06, 38.53], [0.58, 0.81, 37.24], [6.93, 6.06, 35.96], [0.58, 0.81, 34.67], [6.93, 6.05, 33.37], [0.59, 0.79, 32.14], [6.92, 6.04, 30.83], [2.7, 0.06, 41.03], [3.4, 2.31, 39.79], [2.7, 0.06, 38.53], [3.4, 2.31, 37.24], [2.7, 0.06, 35.96], [3.4, 2.31, 34.66], [2.7, 0.06, 33.37], [3.4, 2.32, 32.07], [2.67, 0.02, 30.84], [4.11, 4.56, 41.03], [4.81, 6.81, 39.79], [4.11, 4.56, 38.53], [4.81, 6.81, 37.24], [4.11, 4.56, 35.96], [4.81, 6.81, 34.67], [4.1, 4.56, 33.37], [4.81, 6.82, 32.13], [4.14, 4.63, 30.83], [1.29, 3.06, 41.03], [1.99, 5.31, 39.79], [1.29, 3.06, 38.53], [1.99, 5.31, 37.24], [1.29, 3.06, 35.96], [1.99, 5.3, 34.66], [1.3, 3.05, 33.37], [2.0, 5.28, 32.11], [1.2, 3.02, 30.83]], "relaxed_positions_A": [[6.67, 4.56, 7.66], [3.14, 2.93, 7.66], [4.26, 5.13, 6.97], [0.74, 2.36, 6.97], [7.03, 1.24, 9.21], [3.5, 6.25, 9.21], [4.35, 1.27, 9.3], [0.82, 6.22, 9.3], [7.02, 4.98, 11.48], [3.49, 2.51, 11.48], [4.36, 5.01, 11.42], [0.84, 2.48, 11.42], [7.05, 1.25, 13.6], [3.52, 6.25, 13.6], [4.39, 1.25, 13.6], [0.87, 6.25, 13.6], [7.05, 5.0, 15.77], [3.52, 2.5, 15.77], [4.39, 5.0, 15.77], [0.87, 2.5, 15.77], [7.05, 1.25, 17.93], [3.52, 6.25, 17.93], [4.39, 1.25, 17.93], [0.87, 6.25, 17.93], [7.05, 5.0, 20.1], [3.52, 2.5, 20.1], [4.39, 5.0, 20.1], [0.87, 2.5, 20.1], [7.05, 1.25, 22.26], [3.52, 6.25, 22.26], [4.39, 1.25, 22.26], [0.87, 6.25, 22.26], [6.98, 4.97, 24.35], [3.49, 2.44, 24.45], [4.36, 4.93, 24.41], [0.85, 2.52, 24.44], [7.01, 1.41, 26.7], [3.48, 6.1, 26.63], [4.42, 1.07, 26.53], [0.91, 6.47, 26.29], [6.98, 5.44, 28.42], [3.65, 1.78, 28.92], [4.44, 4.5, 28.48], [1.17, 2.98, 28.46], [5.52, 1.56, 41.07], [6.22, 3.81, 39.82], [5.52, 1.56, 38.57], [6.22, 3.81, 37.27], [5.52, 1.56, 35.99], [6.22, 3.81, 34.71], [5.5, 1.57, 33.39], [6.22, 3.83, 32.19], [5.54, 1.56, 30.88], [6.93, 6.06, 41.07], [0.58, 0.81, 39.82], [6.93, 6.05, 38.57], [0.58, 0.81, 37.27], [6.92, 6.06, 35.99], [0.58, 0.81, 34.71], [6.93, 6.04, 33.38], [0.58, 0.81, 32.15], [6.97, 6.11, 30.83], [2.7, 0.06, 41.07], [3.4, 2.31, 39.82], [2.7, 0.06, 38.57], [3.4, 2.31, 37.27], [2.7, 0.06, 35.99], [3.4, 2.3, 34.69], [2.69, 0.05, 33.36], [3.39, 2.31, 32.04], [2.68, -0.0, 30.8], [4.11, 4.56, 41.07], [4.81, 6.81, 39.82], [4.11, 4.55, 38.57], [4.81, 6.8, 37.27], [4.11, 4.56, 35.99], [4.81, 6.8, 34.7], [4.09, 4.55, 33.4], [4.82, 6.81, 32.16], [4.17, 4.63, 30.84], [1.29, 3.06, 41.07], [1.99, 5.31, 39.82], [1.29, 3.06, 38.57], [1.99, 5.3, 37.27], [1.29, 3.06, 35.99], [1.99, 5.31, 34.7], [1.3, 3.06, 33.4], [2.0, 5.28, 32.12], [1.16, 3.0, 30.84]], "largest_force_eV_per_A": 0.036}, "notes_on_the_results": {"warnings": ["The Fermi level has reached r²SCAN's own conduction band, whose carriers hold it back, so the barriers are less sure. The edges are read just behind the relaxed atoms."]}, "run_times": ["structure search with the learned potential PET-MAD and D3 (89 atoms): 85 s on 16 vCPUs (AMD EPYC).", "r²SCAN+rVV10 potentials and edges of a bulk crystal in our DFT code (4 atoms): 6 s on 16 vCPUs (AMD EPYC).", "HSE06 band edges of a bulk crystal in our DFT code (4 atoms): 26 s on 16 vCPUs (Intel Xeon).", "r²SCAN+rVV10 relaxation of a slab in our DFT code, 3 runs (44 to 89 atoms): 26 to 157 s each on 16 vCPUs (AMD EPYC, Intel Xeon).", "r²SCAN+rVV10 single point of a slab in our DFT code, 3 runs (44 to 89 atoms): 71 to 275 s each on 16 vCPUs (AMD EPYC, Intel Xeon)."]}